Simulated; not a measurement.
{"property": "nucleation of a metal on a surface: a small cluster, flat against heaped", "metal": "Al", "atoms": 6, "substrate": "Ru(0001), with a quarter layer of O in hcp hollows (2×2)", "series": ["Al clusters on Ru(0001), with a quarter layer of O in hcp hollows (2×2), by the number of atoms", "Clusters of 6 atoms on Ru(0001), with a quarter layer of O in hcp hollows (2×2), by the metal", "Clusters of 6 Al atoms, by the substrate"], "slab": "The slab was cut from the bulk crystal, with 4 atomic layers. The lowest 2 are held at the bulk's places. Its cell has 68 atoms.", "method": "Plane-wave PAW DFT, with a dipole correction, a 3×3 k-mesh and 0.15 eV of Gaussian smearing, from which the energies are extrapolated to none. r²SCAN+rVV10 (cutoff 570 eV) chose the structures. RPBE (510 eV) and PBEsol (510 eV) relaxed those again wherever they give a value, with no wider search. All are on r²SCAN+rVV10's lattice. In the DFT code each final energy had a search for lower electronic states with collinear spins, which doesn't try every magnetic order. There is no spin–orbit, zero-point or thermal term, and no vibrations were calculated. The free atom is in each method's lowest state, which needn't be the real atom's.", "search": "The learned potentials PET-MAD-S v1.6.0 and PET-OMat-S v1.0.0 (with D3) and a third one relaxed 490 random, grown and altered starts, and any that split or came within 4.3 Å of its periodic image was dropped. r²SCAN+rVV10 at 450 eV on a 2×2 k-mesh shifted off Γ began to relax 25 of their low structures, and went on with 5, of which 4 had the full settings. A potential also chose some of the relaxations' steps, but every structure here ends on DFT's own forces (at most 0.06 eV/Å, or 0.08 in the other relaxed methods).", "definitions": "A cluster is heaped if an atom sits on top of others, or stands over 1.2 Å above one and clearly further from the slab, so an upright one counts. Any other is called flat, and can be tilted, puckered or even three-dimensional. Either may be a saddle. One under which a bond of the slab has parted counts apart, as reacted. Reactions, alloying and defects weren't searched for. But for their difference, the energies are of the lower of flat and heaped, and a positive binding is a gain.", "known_errors": "This method missed our own marks against measurements. In r²SCAN+rVV10, dimers' binding on metals had a median error of 47% (0.09 eV; always guessing the measured median gives 34%), too strong in 6 of 14, with the right sign in 10 of 11 changes over 0.1 eV. Lone atoms' binding, nearly all on metals, had a median error of 26% (0.53 eV; always guessing the measured median gives 15%), too strong in 21 of 26, with the right sign in 48 of 62 changes over 0.1 eV. Whether the flat cluster of six is the lower gave the observed wetting in 50 of 59 pairs, and wrongly said 'wets' in 9 and 'does not wet' in 0, while guessing that metals alone are wetted gets 50. No nitride, silica or passivated face was among these. A search of twice the effort from another seed, on 25 random pairs of this sort, ended over 0.1 eV lower for 8 of 129 structures and as much higher for 1 (by at most 1.2 eV, or 11% of that one's binding against free atoms). It found 6 forms that the first hadn't, and missed 3. With a denser mesh (and a metal one layer thicker) or a wider sheet, the binding per atom of 12 clusters of four against free atoms moved by at most 0.09 eV (2%). Heaped less flat moved by at most 0.11 eV (10% of its mean size), but for one case whose new search missed the lowest heap, by 2.0 eV.", "doubts": ["Some of these results are doubtful; see the notes after them."], "energies_eV": {"heaped less flat, for the whole cluster (positive if flat is lower)": {"r²SCAN+rVV10": 1.1, "PBEsol": 1.22}, "binding per atom, against lone adatoms": {"r²SCAN+rVV10": 0.17, "PBEsol": 0.19}, "binding of the last atom, against a lone adatom": {"r²SCAN+rVV10": 0.26, "PBEsol": 0.26}, "energy per atom over the bulk metal": {"r²SCAN+rVV10": -0.54, "PBEsol": -0.49}, "binding per atom, against free atoms": {"r²SCAN+rVV10": 4.28, "PBEsol": 4.3}, "binding against two clusters, of 4 and 2 atoms": {"r²SCAN+rVV10": 0.47, "PBEsol": 0.44}, "binding against two clusters, of 3 and 3 atoms": {"r²SCAN+rVV10": 0.44, "PBEsol": 0.4}}, "agreement_on_the_sign": {"heaped less flat, for the whole cluster (positive if flat is lower)": "all 2 methods agree", "binding per atom, against lone adatoms": "all 2 methods agree"}, "changes_of_form": ["In RPBE the flat cluster reacted with the surface.", "In RPBE the heaped cluster reacted with the surface."], "reacted_over_the_lowest_intact_in_r²SCAN+rVV10_eV": -5.19, "structures_in_r²SCAN+rVV10": {"surface_cell_ang": [[10.79, 0.0], [-5.39, 9.34]], "flat": {"shape": "planar", "raised_atoms": 0, "distances_between_neighbours_ang": [2.63, 2.65, 2.66, 2.68, 2.68, 2.7, 2.8, 2.82], "each_atom's_nearest_in_the_slab_ang": ["O 1.82", "Ru 2.56, Ru 2.61, Ru 2.61", "O 1.83", "O 1.81", "O 1.81", "Ru 2.51, Ru 2.51, Ru 2.55"], "heights_over_the_clean_slab's_highest_atom_but_H_ang": [1.04, 0.96, 0.95, 1.09, 1.05, 0.88], "largest_move_of_a_slab_atom_but_H_ang": 0.36, "bader_charge_e": 6.34, "atoms'_Hirshfeld_moments_muB": [0.0, 0.0, 0.0, 0.0, 0.0, 0.0], "moment_of_the_cell_muB": 0.0, "work_function_eV": 4.47, "binding_within_the_cluster_lifted_off_and_frozen_eV": 10.7, "binding_of_that_frozen_cluster_to_the_slab_eV": 14.97, "distance_to_its_periodic_image_ang": 4.7, "atoms_from_its_middle_ang": ["Al -0.69 -1.94 0.05", "Al -2.05 0.34 -0.04", "Al -3.17 2.72 -0.05", "Al 0.64 0.52 0.10", "Al 1.96 -1.97 0.05", "Al 3.31 0.34 -0.12"], "nearest_slab_atoms_ang": ["O 3.31 -2.91 -0.71", "O 0.64 2.12 -0.75", "O -1.99 -2.96 -0.71", "O -4.77 2.13 -0.71", "Ru 3.37 -1.19 -2.11", "Ru 4.70 1.16 -2.04", "Ru -2.07 3.50 -2.19", "Ru 2.00 1.19 -2.13", "Ru -2.08 -1.19 -2.09", "Ru -3.41 1.12 -2.12", "Ru -0.71 1.17 -2.11", "Ru 0.65 -1.17 -2.09", "Ru 1.96 -3.56 -2.17", "Ru -0.66 -3.58 -2.17", "Ru -4.76 3.55 -2.17"]}, "heaped": {"shape": "three-dimensional", "raised_atoms": 1, "distances_between_neighbours_ang": [2.59, 2.59, 2.6, 2.61, 2.72, 2.75, 2.76, 2.76, 2.86], "each_atom's_nearest_in_the_slab_ang": ["O 1.79", "Ru 2.55, Ru 2.56, Ru 2.57", "O 1.84", "O 1.79", "O 1.79", "Ru 4.11"], "heights_over_the_clean_slab's_highest_atom_but_H_ang": [1.02, 0.92, 0.93, 1.01, 1.02, 3.06], "largest_move_of_a_slab_atom_but_H_ang": 0.36, "bader_charge_e": 5.94, "atoms'_Hirshfeld_moments_muB": [0.0, 0.0, 0.0, 0.0, 0.1, 0.5], "moment_of_the_cell_muB": 1.1, "work_function_eV": 4.42, "binding_within_the_cluster_lifted_off_and_frozen_eV": 10.34, "binding_of_that_frozen_cluster_to_the_slab_eV": 14.24, "distance_to_its_periodic_image_ang": 4.7, "atoms_from_its_middle_ang": ["Al -0.30 -1.74 -0.31", "Al -1.59 0.65 -0.41", "Al -2.78 2.97 -0.40", "Al 1.15 0.72 -0.31", "Al 2.46 -1.72 -0.30", "Al 1.06 -0.88 1.73"], "nearest_slab_atoms_ang": ["O 3.92 -2.46 -1.03", "O -1.57 -2.74 -1.07", "O 1.33 2.33 -1.09", "O -4.36 2.32 -1.07", "Ru -1.59 -0.92 -2.42", "Ru -1.57 3.75 -2.51", "Ru -2.91 1.38 -2.48", "Ru -0.21 1.42 -2.43", "Ru 1.15 -0.93 -2.38", "Ru 2.58 1.40 -2.49", "Ru 2.48 -3.30 -2.48", "Ru -0.16 -3.33 -2.49", "Ru -4.28 3.82 -2.50", "Ru 3.87 -0.87 -2.48"]}, "reacted": {"shape": "planar", "distances_between_neighbours_ang": [2.63, 2.64, 2.66, 2.67, 2.67, 2.68, 2.73, 2.74, 2.91], "each_atom's_nearest_in_the_slab_ang": ["O 1.84", "O 1.89", "O 1.87, O 1.88", "O 1.82", "O 1.87", "O 1.81"], "heights_over_the_clean_slab's_highest_atom_but_H_ang": [0.76, 0.9, 0.94, 0.75, 0.85, 0.95], "slab_bonds_parted": {"O–Ru": 6}, "largest_move_of_a_slab_atom_but_H_ang": 3.18, "bader_charge_e": 10.19, "atoms'_Hirshfeld_moments_muB": [0.0, 0.0, 0.0, 0.0, 0.0, 0.0], "moment_of_the_cell_muB": 0.0, "work_function_eV": 4.24, "distance_to_its_periodic_image_ang": 5.3, "atoms_from_its_middle_ang": ["Al -2.69 1.62 -0.10", "Al 1.40 -0.88 0.04", "Al -1.27 -0.72 0.08", "Al -0.01 -3.14 -0.11", "Al -0.02 1.65 -0.01", "Al 2.60 1.46 0.09"], "nearest_slab_atoms_ang": ["O 4.22 0.96 -0.55", "O 0.00 -1.70 1.02", "O -1.40 0.92 1.01", "Ru 0.04 -4.67 -2.02", "Ru -3.98 2.42 -2.05", "Ru -1.30 -2.26 -2.05", "Ru -2.68 -0.02 -2.00", "Ru -1.28 2.47 -2.02", "Ru 1.46 -2.31 -2.03", "Ru 2.80 0.00 -1.99", "Ru 1.42 2.38 -2.00", "Ru 0.08 0.04 -2.02", "Ru 4.13 2.43 -2.01"]}}, "lone_adatom": {"binding_against_the_free_atom_eV": {"r²SCAN+rVV10": 4.1, "RPBE": 3.34, "PBEsol": 4.1}, "in_r²SCAN+rVV10": {"each_atom's_nearest_in_the_slab_ang": ["O 1.81"], "heights_over_the_clean_slab's_highest_atom_but_H_ang": [0.88], "largest_move_of_a_slab_atom_but_H_ang": 0.29, "bader_charge_e": 1.29, "atoms'_Hirshfeld_moments_muB": [0.0], "moment_of_the_cell_muB": 0.0, "work_function_eV": 4.84}}, "free_atom's_unpaired_electrons": {"r²SCAN+rVV10": 1.0, "RPBE": 1.0, "PBEsol": 1.0}, "bulk_metal_cohesive_energy_eV": {"r²SCAN+rVV10": 3.74, "RPBE": 3.16, "PBEsol": 3.81}, "clean_slab_in_r²SCAN+rVV10": {"work_function_eV": 5.3}, "other_runs": "Those of the lone adatom, the clean slab and the other references are in this pair's record of two atoms, and each smaller cluster's in its own.", "notes_on_the_results": {"doubts": ["With 4, 5 and 6 Al a learned potential gave a lower structure that came too near its periodic image, such as an endless chain, so a larger cell may hold a lower and longer shape.", "With 2, 3, 4, 5 and 6 Al a reacted structure lies lower in r²SCAN+rVV10, so the intact ones that the energies use are only metastable.", "The clean slab is magnetic in r²SCAN+rVV10, which may be an artefact, and the energies there include whatever of that magnetism the metal quenches."]}, "run_times": ["relaxations with a learned potential, and not DFT, 5 runs (74 atoms): 1 to 47 s each on one shared H100.", "search for a cluster's structures on the learned potential PET-MAD-S v1.6.0 (74 atoms): 631 s on 8 vCPUs (AMD EPYC).", "search for a cluster's structures on the learned potential PET-OMat-S v1.0.0 (74 atoms): 305 s on 8 vCPUs (Intel Xeon).", "r²SCAN+rVV10 points of a first look at a cluster, in the DFT code, 11 runs (74 atoms): 85 to 336 s each on 8 vCPUs (AMD EPYC, AMD EPYC 9755, Intel Xeon).", "r²SCAN+rVV10 points of a first look at a cluster (first steps chosen on PET-OMat-S v1.0.0, corrected to them), in the DFT code, 7 runs (74 atoms): 81 to 169 s each on 8 vCPUs (AMD EPYC, Intel Xeon).", "r²SCAN+rVV10 points of a first look at a cluster (first steps chosen on PET-MAD-S v1.6.0, corrected to them), in the DFT code, 7 runs (74 atoms): 95 to 313 s each on 8 vCPUs (AMD EPYC, Intel Xeon).", "r²SCAN+rVV10 points that relax a cluster (first steps chosen on PET-MAD-S v1.6.0, corrected to them), in the DFT code, 2 runs (74 atoms): 75 to 162 s each on 8 vCPUs (AMD EPYC).", "r²SCAN+rVV10 points that relax a cluster, with the search for lower states (first steps chosen on PET-OMat-S v1.0.0, corrected to them), in the DFT code (74 atoms): 1,176 s on 16 vCPUs (AMD EPYC).", "r²SCAN+rVV10 points that relax a cluster, with the search for lower states (first steps chosen on PET-MAD-S v1.6.0, corrected to them), in the DFT code, 2 runs (74 atoms): 1,237 to 4,973 s each on 16 vCPUs (AMD EPYC, Intel Xeon).", "r²SCAN+rVV10 points that relax a cluster, with the search for lower states, in the DFT code (74 atoms): 2,050 s on 16 vCPUs (AMD EPYC).", "RPBE points that relax a cluster, with the search for lower states (first steps chosen on PET-OMat-S v1.0.0, corrected to them), in the DFT code (74 atoms): 654 s on 16 vCPUs (Intel Xeon).", "PBEsol points that relax a cluster, with the search for lower states (first steps chosen on PET-OMat-S v1.0.0, corrected to them), in the DFT code (74 atoms): 337 s on 16 vCPUs (AMD EPYC).", "r²SCAN+rVV10 single points of a cluster lifted off its slab, with the search for lower states, in the DFT code, 2 runs (6 atoms): 307 to 1,173 s each on 8 vCPUs (AMD EPYC 9755).", "RPBE points that relax a cluster, with the search for lower states (first steps chosen on PET-MAD-S v1.6.0, corrected to them), in the DFT code (74 atoms): 1,363 s on 16 vCPUs (Intel Xeon).", "PBEsol points that relax a cluster, with the search for lower states (first steps chosen on PET-MAD-S v1.6.0, corrected to them), in the DFT code (74 atoms): 566 s on 16 vCPUs (Intel Xeon)."]}